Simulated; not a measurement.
{"formula": "Y5Ni6In11", "space_group": "Cmmm", "property": "orbital make-up of the electronic states", "method": {"name": "r²SCAN, with Löwdin's projections of the states", "program": "our DFT code", "known_error": "In our tests on 61 crystals, our DFT code and VASP agreed within 0.05 eV on a centre and 1 point on a share nine times in ten, but another choice of orbitals often changes a share by 10 to 60% of itself, and typically moves a centre by 0.1 eV, or by 0.3 for an early metal's d and 0.7 for a metal's p."}, "notes": ["Our DFT code projects the states on free atoms' orbitals, made orthogonal by Löwdin's method, and our own script averages over energy, so counts and shares are approximate.", "A shell's centre is the mean energy of the middle 80% of its filled states, over all its element's atoms, and its marks are the means around their 10% and 90% points. Its count includes its share of the bonds, so a formally empty shell has one too.", "Energies are from the Fermi level, and states are counted down to −12 eV, or −17 for Y 4d, In 5s and In 5p. A shell may have gaps between its marks, so its centre is a mean and needn't be a level. Weight in a distant band can pull a mark far out, and the centre too.", "Densities of states are of both spins, and are converged to about 5%, except beside narrow peaks and in dips. Those at the Fermi level are averaged over about 0.1 eV, so beside a steep edge they take in its tail.", "The rest of the states lies in shells that aren't named, such as most elements' outer s, or in no orbital, as between the atoms. Most metals' empty p shells aren't projected on, so their neighbours' counts and shares take in part of that weight.", "The d shell of Y is wide enough to take in part of the neighbours' states, so its weight in the filled states and at the Fermi level can be too high.", "These states are calculated without spin–orbit coupling, which would split In 5p."], "values": {"filled_shells": {"Y 4d": {"electrons_per_atom": 2.1, "centre_eV": -2.39, "lower_mark_eV": -6.1, "upper_mark_eV": -0.5}, "Ni 3d": {"electrons_per_atom": 8.9, "centre_eV": -1.85, "lower_mark_eV": -2.8, "upper_mark_eV": -1.0}, "In 5s": {"electrons_per_atom": 1.1, "centre_eV": -6.16, "lower_mark_eV": -8.9, "upper_mark_eV": -2.5}, "In 5p": {"electrons_per_atom": 2.3, "centre_eV": -3.19, "lower_mark_eV": -7.2, "upper_mark_eV": -0.8}}, "states_at_the_fermi_level_per_eV_per_atom": 0.41, "mean_states_per_eV_per_atom_in_ranges_from_the_fermi_level": {"−1.5 to 0 eV": 0.73, "−0.3 to 0 eV": 0.35, "0 to 0.3 eV": 0.33, "0 to 1.5 eV": 0.51}, "shares_at_the_fermi_level_percent": {"Ni 3d": 35, "In 5p": 28, "Y 4d": 26, "In 5s": 5, "the rest": 6}, "states_at_the_fermi_level_per_eV_per_atom_of_its_element": {"Y 4d": 0.47, "Ni 3d": 0.53, "In 5s": 0.037, "In 5p": 0.23}}, "structure": {"cell": {"a": 14.337, "b": 14.516, "c": 4.304}, "sites": [["Y", "2a", 0, 0, 0], ["Y", "8q", 0.1746, 0.3662, 0.5], ["Ni", "4g", 0.403, 0, 0], ["Ni", "8q", 0.1361, 0.0835, 0.5], ["In", "2c", 0.5, 0, 0.5], ["In", "4g", 0.2222, 0, 0], ["In", "4i", 0, 0.3426, 0], ["In", "4j", 0, 0.197, 0.5], ["In", "8p", 0.1579, 0.1939, 0]], "relaxed_in": "r²SCAN", "starting_structure": "a guess, made by putting other elements into another crystal's structure, and relaxing or resizing it with learned potentials"}, "ground_state": {"method": "r²SCAN", "program": "our DFT code", "energy_above_hull_meV_per_atom": 19, "magnetic_order": "none"}, "notes_on_the_results": {"notes": ["Within 1.5 eV of the Fermi level the density of states, per eV and atom and averaged over about 0.1 eV, is highest (1.87) at the lower end of that range. Within 1.5 eV of the Fermi level it is lowest (0.28) at +0.25 eV."]}, "run_times": {"this_property": ["Our DFT code, r²SCAN single point with density of states (22 atoms, 128 k-points, 735-point k-mesh for the density of states): 2.5 min on 16 vCPUs (Intel Xeon)."]}}